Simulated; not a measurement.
{"formula": "Ti3CrIr2", "space_group": "Cmmm", "property": "plasma frequency and Fermi velocity", "method": {"name": "r²SCAN", "program": "The DFT code and BoltzTraP2 26.3.1", "known_error": "In our tests on 28 metals, its plasma frequencies missed the measured ones by 13% in the median and were mostly too high, most of all in the magnets Fe and FeSn, at 1.7 and 2.6 times the measured."}, "notes": ["BoltzTraP2 interpolated the bands from 946 irreducible k-points. The sums over the Fermi surface are at 300 K, without spin–orbit coupling. The plasma frequency is Drude's, unscreened. All electrons are taken to have one mean free path λ, which isn't calculated. Correlations that make electrons heavier are left out."], "structure": {"cell": {"a": 4.371, "b": 12.94, "c": 3.044}, "sites": [["Ti", "2a", 0, 0, 0], ["Ti", "4i", 0, 0.3417, 0], ["Cr", "2c", 0.5, 0, 0.5], ["Ir", "4j", 0, 0.1674, 0.5]], "relaxed_in": "r²SCAN", "starting_structure": "a guess, made by putting other elements into another crystal's structure, and relaxing or resizing it with learned potentials"}, "values": {"plasma_frequency_eV": 2.93, "rms_fermi_velocity_1e5_m_per_s": 4.26, "resistivity_times_mean_free_path_1e-16_ohm_m2": 27.3, "lowest_plasma_frequency_eV": 2.76, "highest_plasma_frequency_eV": 3.02, "resistivity_times_mean_free_path_along_best_axis_1e-16_ohm_m2": 24.1, "resistivity_times_mean_free_path_along_worst_axis_1e-16_ohm_m2": 33.2}, "ground_state": {"method": "r²SCAN", "program": "dft", "energy_above_hull_meV_per_atom": 0, "magnetic_order": "none"}, "notes_on_the_results": {"notes": ["The plasma frequency is 3.02 eV along c, 3.01 along a and 2.76 along b, with a root mean square of 2.93. On their own k-mesh, these sums have 0.26 states per eV and atom at the Fermi level.", "The resistivity times λ is 24.1 × 10⁻¹⁶ Ω m² along c, 26.2 along a and 33.2 along b, with a harmonic mean of 27.3."]}, "run_times": {"this_property": ["r²SCAN single point with band energies, 3 runs (6 atoms, 486 k-points): from 16 s (bands at 156 k-points) to 20 s (bands at 320 k-points) on 4 vCPUs (AMD EPYC), summing to 55 s.", "r²SCAN single point with band energies, 2 runs (6 atoms, 486 k-points): 13 s (bands at 384 k-points) and 14 s (bands at 946 k-points) on 16 vCPUs (AMD EPYC).", "BoltzTraP2, band interpolation and Boltzmann transport, 3 runs (6 atoms, 7 bands): from 5 s (156 irreducible k-points) to 9 s (946 irreducible k-points) on 4 vCPUs (AMD EPYC), summing to 20 s.", "Together these used 12 vCPU-minutes."]}}